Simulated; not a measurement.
{"title": "Ordered monolayers of R–PO(OH)₂ (R = dodecyl) on bare Cu(111)", "method": "Plane-wave PAW DFT in VASP 6.6.1, at 0 K with no vibrations. rev-vdW-DF2 relaxed the structures, and r²SCAN+rVV10, optB88-vdW and BEEF-vdW are single points on those. The three vdW-DFs use VASP's recommended PAW datasets at 500 eV, and r²SCAN+rVV10 harder ones at 600 eV. The single points have real-space projectors, a dipole correction and on a metal a finer mesh of k-points than the relaxations. Smearing is Gaussian, of 0.15 eV on a metal and otherwise 0.03, and energies are extrapolated to none. At each density, rigid molecules with extended chains were packed from random starts, the learned potential PET-MAD-S with D3 relaxed and varied the best of those, and DFT relaxed the lowest few. The free molecule is the lowest of up to four conformers, with its chain extended. A second search on the potential began from the lowest arrangements of the heads and their protons that it had found with ethyl tails.", "known_errors": "This kind of calculation missed our marks against measured monolayers, each of which was compared at its measured density, or else at the one with the lowest energy per molecule. For 33 layers the change of work function was off by 0.5 to 0.6 eV (69 to 87%, by the functional), mostly too negative, which is about as poor as guessing one value. Only 8 of those were measured from a clean face, and there rev-vdW-DF2 was off by 0.4 eV (56%). The tilts of 22 were off by 23° (109%), mostly too large. The thicknesses of 13 were off by 18%, and the densities of 18 by 19%, both mostly too small. The energies are unchecked. A second, harder search of 55 random layers found a packing over 0.1 eV lower for 3 of them, by up to 0.3 eV (16%). It moved their changes of work function, which depend strongly on the packing, by about 0.14 eV (12%) on average, and by up to 1.6 eV. Finer k-points moved 16 layers' energies by at most 0.02 eV (0.3% on average). The layer is a perfect crystal with at most three molecules in its cell, on a flat face. So small a cell can space the heads unevenly, which overstates a layer's crowding. A real layer has disordered chains, domains and pinholes, and may rebuild the face, as thiolates do on Cu, Ag and Au by binding adatoms. The search started from the stated form of the head, with acidic protons free to move, so another form may be lower. No barrier to forming the layer, or to its falling apart, was calculated. The energies leave out the entropy that a gas loses on binding, and any solvent, so they don't by themselves say which density forms. ", "face": {"name": "bare Cu(111)", "made": "The slab was cut from the bulk crystal, with 4 atomic layers. The lowest 2 are held at the bulk's places. It keeps the lattice constants of r²SCAN+rVV10, and was relaxed again in each layer's own cell."}, "molecule": {"formula": "C₁₂H₂₇O₃P", "smiles": "OP(=O)(O)CCCCCCCCCCCC", "R": "dodecyl"}, "equation": "R–PO(OH)₂ → RPO₃H* + ½ H₂", "notation": "* marks what is on the face, and a negative energy is downhill from the clean face and the gas. A tilt is from the face's normal, and the thickness runs from the clean face's highest atom to each molecule's highest, both other than H, and is averaged over the cell's molecules. The change of work function is that of the vacuum level over the face, against that under the slab.", "layers": [{"molecules_per_nm²": 5.21, "area_per_molecule_Å²": 19.2, "molecules_in_the_cell": 2, "k_points": "5×10", "energy_of_the_equation_per_molecule_eV": {"rev-vdW-DF2": -2.23, "r²SCAN+rVV10": -2.57, "optB88-vdW": -2.79, "BEEF-vdW": -1.38}, "energy_per_area_in_rev-vdW-DF2_eV_per_nm²": -11.6, "change_of_work_function_eV": {"rev-vdW-DF2": -1.08, "r²SCAN+rVV10": -1.12, "optB88-vdW": -1.03, "BEEF-vdW": -0.91}, "work_function_of_the_clean_slab_eV": {"rev-vdW-DF2": 5.07, "r²SCAN+rVV10": 4.95, "optB88-vdW": 5.09, "BEEF-vdW": 4.99}, "tilt_of_each_tail_degrees": [30, 29], "thickness_Å": 16.5, "gauche_bonds_within_the_cell's_tails": 0, "each_molecule's_bonds_to_the_face_Å": ["O–Cu 2.04, O–Cu 2.08", "O–Cu 2.01, O–Cu 2.06, O–Cu 2.20"], "packings_relaxed_with_the_potential": 240, "DFT's_other_packings_above_it_eV_per_molecule": [0.03, 0.05, 0.15, 0.19]}, {"molecules_per_nm²": 4.55, "area_per_molecule_Å²": 22.0, "molecules_in_the_cell": 1, "k_points": "8×9", "energy_of_the_equation_per_molecule_eV": {"rev-vdW-DF2": -2.24, "r²SCAN+rVV10": -2.55, "optB88-vdW": -2.8, "BEEF-vdW": -1.45}, "energy_per_area_in_rev-vdW-DF2_eV_per_nm²": -10.2, "change_of_work_function_eV": {"rev-vdW-DF2": -1.04, "r²SCAN+rVV10": -1.09, "optB88-vdW": -0.96, "BEEF-vdW": -0.87}, "work_function_of_the_clean_slab_eV": {"rev-vdW-DF2": 5.06, "r²SCAN+rVV10": 4.94, "optB88-vdW": 5.06, "BEEF-vdW": 4.98}, "tilt_of_each_tail_degrees": [40], "thickness_Å": 14.9, "gauche_bonds_within_the_cell's_tails": 0, "each_molecule's_bonds_to_the_face_Å": ["O–Cu 2.07, O–Cu 2.09, O–Cu 2.39"], "packings_relaxed_with_the_potential": 239, "DFT's_other_packings_above_it_eV_per_molecule": [0.02, 0.09]}, {"molecules_per_nm²": 3.64, "area_per_molecule_Å²": 27.4, "molecules_in_the_cell": 1, "k_points": "7×10", "energy_of_the_equation_per_molecule_eV": {"rev-vdW-DF2": -2.23, "r²SCAN+rVV10": -2.59, "optB88-vdW": -2.75, "BEEF-vdW": -1.49}, "energy_per_area_in_rev-vdW-DF2_eV_per_nm²": -8.1, "change_of_work_function_eV": {"rev-vdW-DF2": -0.98, "r²SCAN+rVV10": -1.04, "optB88-vdW": -0.94, "BEEF-vdW": -0.85}, "work_function_of_the_clean_slab_eV": {"rev-vdW-DF2": 5.07, "r²SCAN+rVV10": 4.95, "optB88-vdW": 5.08, "BEEF-vdW": 4.99}, "tilt_of_each_tail_degrees": [53], "thickness_Å": 12.6, "gauche_bonds_within_the_cell's_tails": 0, "each_molecule's_bonds_to_the_face_Å": ["O–Cu 2.07, O–Cu 2.12, O–Cu 2.28"], "packings_relaxed_with_the_potential": 239, "DFT's_other_packings_above_it_eV_per_molecule": [0.03, 0.03]}], "between_the_densities": {"molecules_per_nm²_with_the_lowest_energy_per_molecule": {"rev-vdW-DF2": 4.55, "r²SCAN+rVV10": 3.64, "optB88-vdW": 4.55, "BEEF-vdW": 3.64}, "one_density_is_within_0.05_eV_of_the_lowest_in_every_method": true, "energy_of_each_added_molecule_eV": {"from 3.64 to 4.55 per nm²": {"rev-vdW-DF2": -2.3, "r²SCAN+rVV10": -2.4, "optB88-vdW": -3.0, "BEEF-vdW": -1.3}, "from 4.55 to 5.21 per nm²": {"rev-vdW-DF2": -2.2, "r²SCAN+rVV10": -2.7, "optB88-vdW": -2.7, "BEEF-vdW": -0.9}}, "note": "An added molecule's energy is a small difference between two layers, which magnifies their errors several times."}, "structure_of_one_layer": {"molecules_per_nm²": 4.55, "cell_Å": [[-2.518, 4.36, 0.0], [-3.776, -2.18, 0.0], [0.0, 0.0, 42.0]], "atoms_Å": ["Cu -2.52 1.45 1.00 held", "Cu -1.26 0.73 3.06 held", "Cu 0.02 -0.01 5.16", "Cu -4.99 1.45 7.22", "Cu -1.26 -0.73 1.00 held", "Cu -2.52 2.91 3.06 held", "Cu -1.24 2.19 5.11", "Cu -3.74 -0.73 7.14", "Cu -3.78 -0.73 1.00 held", "Cu -2.52 -1.45 3.06 held", "Cu -3.76 2.19 5.17", "Cu -2.47 1.46 7.21", "Cu -5.04 1.45 1.00 held", "Cu -3.78 0.73 3.06 held", "Cu -2.48 0.02 5.15", "Cu -1.26 -0.70 7.28", "O -1.47 2.62 9.03", "P -2.48 3.24 10.03", "O -1.92 4.58 10.63", "O -3.85 3.51 9.34", "C -2.76 2.15 11.43", "C -1.56 1.91 12.35", "C -1.89 0.86 13.41", "C -0.70 0.50 14.30", "C -1.05 -0.55 15.36", "C 0.14 -0.95 16.24", "C -0.22 -1.99 17.30", "C 0.96 -2.40 18.18", "C 0.59 -3.42 19.25", "C 1.76 -3.82 20.15", "C 1.37 -4.83 21.23", "C 2.54 -5.24 22.13", "H -4.99 2.89 10.05", "H -3.62 2.56 11.99", "H -3.11 1.19 10.99", "H -1.27 2.86 12.83", "H -0.70 1.57 11.76", "H -2.27 -0.05 12.91", "H -2.73 1.22 14.05", "H -0.32 1.41 14.80", "H 0.12 0.13 13.66", "H -1.45 -1.45 14.86", "H -1.86 -0.17 16.00", "H 0.55 -0.05 16.73", "H 0.95 -1.34 15.60", "H -0.64 -2.89 16.80", "H -1.03 -1.59 17.94", "H 1.38 -1.50 18.67", "H 1.77 -2.80 17.54", "H 0.17 -4.32 18.76", "H -0.22 -3.01 19.88", "H 2.19 -2.92 20.62", "H 2.57 -4.25 19.52", "H 0.56 -4.41 21.85", "H 0.94 -5.73 20.75", "H 2.23 -6.00 22.87", "H 2.94 -4.38 22.68", "H 3.37 -5.67 21.54"]}, "run_times": ["rev-vdW-DF2 relaxation of a molecule in VASP, with the learned potential PET-MAD-S choosing the steps, 4 runs (43 atoms): 391 to 605 s each on 32 vCPUs (AMD EPYC, Intel Xeon).", "single points of a molecule in VASP, in rev-vdW-DF2, optB88-vdW, BEEF-vdW (43 atoms): 412 s on 32 vCPUs (AMD EPYC).", "single points of a molecule in VASP, in r²SCAN+rVV10 (43 atoms): 683 s on 32 vCPUs (AMD EPYC).", "rev-vdW-DF2 relaxation of a molecule in VASP, with the learned potential PET-MAD-S choosing the steps (2 atoms): 160 s on 8 vCPUs (AMD EPYC).", "single points of a molecule in VASP, in rev-vdW-DF2, optB88-vdW, BEEF-vdW (2 atoms): 206 s on 8 vCPUs (AMD EPYC).", "single points of a molecule in VASP, in r²SCAN+rVV10 (2 atoms): 183 s on 8 vCPUs (AMD EPYC).", "search over packings with the learned potential PET-MAD-S and D3, 6 runs (52 to 112 atoms): 348 to 1,201 s each on 32 vCPUs (AMD EPYC, Intel Xeon).", "rev-vdW-DF2 relaxation in VASP, with the learned potential PET-MAD-S choosing the steps, 11 runs (58 to 112 atoms): 1,749 to 11,039 s each on 32 vCPUs (AMD EPYC, Intel Xeon).", "rev-vdW-DF2 relaxation in VASP, with the learned potential PET-MAD-S choosing the steps, 7 runs (16 to 28 atoms): 631 to 1,316 s each on 16 vCPUs (AMD EPYC).", "single points in VASP, in rev-vdW-DF2, optB88-vdW, BEEF-vdW, 4 runs (58 to 112 atoms): 1,635 to 3,878 s each on 32 vCPUs (AMD EPYC).", "single points in VASP, in r²SCAN+rVV10, 6 runs (16 to 112 atoms): 890 to 4,197 s each on 32 vCPUs (AMD EPYC).", "single points in VASP, in rev-vdW-DF2, with spin, 3 runs (58 to 112 atoms): 812 to 1,469 s each on 32 vCPUs (AMD EPYC).", "single points in VASP, in rev-vdW-DF2, optB88-vdW, BEEF-vdW, 4 runs (16 to 28 atoms): 1,623 to 3,507 s each on 16 vCPUs (AMD EPYC, Intel Xeon).", "search over packings with the learned potential PET-MAD-S and D3, 12 runs (28 to 62 atoms): 178 to 550 s each on 16 vCPUs (AMD EPYC, Intel Xeon)."]}